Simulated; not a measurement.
{"formula": "BaMgGeS4", "space_group": "Fdd2", "property": "Bader charges", "method": {"name": "r²SCAN+rVV10, with Bader's analysis of the density", "program": "our DFT code", "known_error": "In our tests on over 100 crystals, our DFT code's and VASP's mean charges of an element differed by 0.01 e in the median, and by about 0.3 e at most, in perchlorates, where our DFT code's match a calculation with all the electrons."}, "notes": ["A Bader charge is not an oxidation state: in a salt it's usually smaller, and in an alloy it also counts how the atoms share the space.", "Our own script averages the atoms' charges, and gives any maximum of the density on a bond between two like atoms of a non-metal or metalloid to those atoms.", "The remaining notes are on the crystal's structure and ground state.", "The gap in r²SCAN+rVV10 is typically 20 to 30% too narrow, by our tests."], "values": {"mean_charges_e": {"Ba": 1.54, "Mg": 1.68, "Ge": 1.44, "S": -1.16}, "mean_basin_volumes_Å3": {"Ba": 26.7, "Mg": 6.5, "Ge": 12.7, "S": 33.3}}, "structure": {"cell": {"a": 21.175, "b": 21.765, "c": 12.59}, "sites": [["Ba", "8a", 0, 0, 0], ["Ba", "8a", 0, 0, 0.4906], ["Ba", "16b", 0.0033, 0.2485, 0.9954], ["Mg", "16b", 0.0764, 0.3745, 0.2832], ["Mg", "16b", 0.1107, 0.3763, 0.7525], ["Ge", "16b", 0.0684, 0.125, 0.206], ["Ge", "16b", 0.1116, 0.1253, 0.7468], ["S", "16b", 0.0257, 0.375, 0.6267], ["S", "16b", 0.032, 0.1239, 0.8596], ["S", "16b", 0.048, 0.1265, 0.3775], ["S", "16b", 0.0514, 0.3753, 0.0968], ["S", "16b", 0.1171, 0.206, 0.6384], ["S", "16b", 0.1176, 0.0457, 0.6363], ["S", "16b", 0.1195, 0.0441, 0.1404], ["S", "16b", 0.1199, 0.205, 0.1384]], "relaxed_in": "r²SCAN+rVV10", "starting_structure": "a guess, made by putting other elements into another crystal's structure, and relaxing or resizing it with learned potentials"}, "ground_state": {"method": "r²SCAN+rVV10", "program": "our DFT code", "energy_above_hull_meV_per_atom": 10, "magnetic_order": "none"}, "run_times": {"this_property": ["Our DFT code, r²SCAN+rVV10 single point with Bader charges (56 atoms, 3×3×3 k-mesh): 78 s on 16 vCPUs (AMD EPYC)."]}}